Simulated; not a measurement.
{"material": "amorphous Ge₂₃Te₄₂.₄Se₃₄.₆", "family": "chalcogenide glasses", "design": {"Ge": 23, "As": 0, "Sb": 0, "Si": 0, "Ga": 0, "chalcogens": {"Te": 55, "Se": 45}}, "nominal_atomic_percent": {"Ge": 23, "Te": 42.35, "Se": 34.65}, "method": "One small cell of this glass, which a learned potential quenched from the melt. r²SCAN-D3 in the DFT code relaxed the atoms without spin, in a cell whose volume the potential had set, and HSE06 was run on the result. A gap lies between a cell's highest filled and lowest empty levels at Γ. The gap without tail states leaves about four orbitals per hundred atoms out of each band. The formation energy is from the elements' crystals, with no correction. The quench is many orders of magnitude faster than any real melt's, and the glass has no hydrogen or pores, so a deposited film may be denser or lighter. This composition may crystallise or unmix when it is really melted. In tests r²SCAN-D3 lowered the potential's resting cells by 20 to 75 meV/atom, so the potential's structures are approximate.", "check_against_measurements": "None of these values has been checked against measurements.", "atoms_in_the_cell": {"Ge": 18, "Se": 27, "Te": 33}, "shows_crystalline_order": false, "formation_energy_ev_per_atom": -0.041, "r2scan_gap_ev": 0.558, "r2scan_gap_without_tail_states_ev": 1.144, "hse06_gap_ev": 0.831, "hse06_gap_without_tail_states_ev": 1.548, "relaxation": {"converged": true, "steps": 11, "energy_change_ev": -2.297, "largest_force_left_ev_per_angstrom": 0.048}, "structure_from_the_learned_potential": {"cubic_cell_side_angstrom": 13.88, "positions_angstrom": {"Ge": [[9.998, 0.276, 5.091], [9.496, 1.701, 1.706], [0.382, 9.575, 3.621], [10.219, 1.751, 11.561], [10.036, 3.01, 8.141], [0.208, 6.164, 4.351], [6.795, 2.252, 0.184], [0.806, 6.199, 1.949], [4.358, 13.128, 0.767], [7.839, 9.688, 10.695], [12.267, 3.865, 0.136], [2.161, 3.933, 10.273], [5.287, 7.215, 10.839], [3.691, 5.982, 3.796], [6.909, 10.158, 0.249], [5.706, 7.905, 0.549], [13.681, 4.103, 7.665], [12.437, 11.741, 5.426]], "Se": [[12.3, 2.444, 8.695], [3.508, 11.512, 13.141], [4.404, 3.62, 10.983], [4.74, 1.268, 13.385], [12.724, 8.066, 4.707], [7.561, 7.466, 11.519], [11.013, 3.951, 11.983], [5.279, 5.233, 9.436], [13.044, 6.128, 0.222], [12.202, 0.131, 5.963], [7.025, 4.438, 13.105], [6.616, 11.249, 12.01], [10.886, 3.588, 2.069], [10.664, 11.668, 8.861], [9.414, 5.258, 8.659], [7.322, 2.257, 2.493], [2.029, 10.48, 5.076], [12.806, 11.384, 3.084], [11.804, 13.83, 11.283], [8.763, 1.686, 9.669], [2.212, 6.575, 5.562], [8.753, 0.854, 13.358], [3.992, 7.223, 12.843], [2.73, 4.771, 1.967], [0.439, 11.022, 6.746], [2.069, 3.414, 7.949], [10.323, 13.646, 2.769]], "Te": [[0.531, 2.395, 0.233], [0.7, 2.09, 11.411], [7.277, 5.904, 1.306], [4.348, 9.167, 9.364], [6.126, 6.588, 6.641], [5.546, 0.226, 5.265], [9.469, 9.582, 0.462], [3.218, 12.57, 8.145], [10.339, 10.447, 6.557], [9.328, 6.038, 4.354], [5.464, 4.494, 5.006], [7.563, 8.151, 4.512], [10.667, 6.494, 6.806], [8.256, 12.476, 6.037], [5.614, 1.852, 7.487], [1.481, 6.397, 10.695], [1.275, 12.678, 10.101], [13.863, 9.506, 12.601], [11.913, 13.003, 13.683], [9.227, 2.687, 5.644], [4.46, 8.423, 2.916], [6.801, 9.801, 8.307], [13.167, 3.876, 5.109], [13.336, 6.458, 8.76], [6.336, 12.026, 2.051], [0.807, 11.974, 13.607], [1.747, 8.662, 1.539], [2.407, 13.594, 2.443], [5.363, 13.735, 9.384], [3.711, 1.759, 3.749], [0.47, 10.027, 9.92], [9.523, 9.93, 3.171], [10.429, 9.927, 10.698]]}}, "structure_relaxed_by_dft": {"cubic_cell_side_angstrom": 13.88, "positions_angstrom": {"Ge": [[9.97, 0.386, 5.087], [9.533, 1.83, 1.789], [0.45, 9.558, 3.574], [10.198, 1.774, 11.605], [9.789, 2.998, 8.239], [0.273, 6.191, 4.381], [6.782, 2.306, 0.17], [0.853, 6.132, 1.991], [4.617, 12.888, 0.649], [8.09, 9.684, 10.423], [12.305, 3.77, 0.116], [2.043, 3.975, 10.42], [5.291, 7.363, 10.889], [3.868, 6.091, 3.691], [7.24, 10.042, 0.036], [5.795, 7.948, 0.574], [13.47, 4.201, 7.749], [12.529, 11.793, 5.33]], "Se": [[12.063, 2.42, 8.588], [3.47, 11.429, 13.187], [4.339, 3.711, 10.962], [4.905, 1.164, 13.303], [12.743, 8.109, 4.558], [7.622, 7.551, 11.424], [11.115, 3.934, 11.936], [5.173, 5.362, 9.503], [13.112, 6.01, 0.27], [12.074, 0.065, 6.169], [7.25, 4.449, 13.139], [7.138, 11.306, 11.909], [10.726, 3.857, 1.901], [10.571, 11.616, 8.529], [8.909, 5.073, 8.898], [7.284, 2.149, 2.504], [2.163, 10.418, 4.977], [13.062, 11.536, 3.052], [11.576, 13.748, 11.214], [8.54, 1.747, 9.888], [2.32, 6.585, 5.47], [8.852, 0.919, 13.5], [4.102, 7.119, 12.943], [2.853, 4.831, 1.908], [0.576, 11.075, 6.59], [1.747, 3.309, 8.126], [10.644, 0.045, 2.788]], "Te": [[0.395, 2.057, 0.169], [0.593, 2.017, 11.331], [7.232, 5.883, 1.384], [4.298, 9.459, 9.666], [5.974, 6.84, 6.612], [5.62, 0.182, 5.717], [9.661, 9.134, 0.426], [2.858, 12.753, 8.057], [10.386, 10.399, 6.175], [9.73, 6.323, 4.996], [5.659, 4.671, 4.904], [7.716, 8.165, 4.58], [10.287, 6.795, 7.613], [8.176, 12.419, 5.611], [5.445, 1.827, 7.975], [1.507, 6.484, 10.67], [0.878, 12.647, 9.935], [0.326, 9.414, 12.513], [11.473, 12.438, 13.405], [9.02, 2.729, 5.745], [4.753, 8.518, 2.957], [6.604, 9.759, 8.237], [12.934, 4.067, 5.208], [13.095, 6.454, 8.995], [6.774, 11.915, 1.833], [0.443, 11.979, 13.489], [1.501, 8.606, 1.441], [2.893, 13.465, 2.543], [5.02, 13.534, 9.592], [4.037, 1.654, 3.865], [0.279, 9.942, 9.727], [9.427, 10.107, 2.986], [10.761, 9.759, 10.194]]}}, "run_times": ["a learned potential's quench at 0.5 K/ps in LAMMPS, 4 melts to a run, 4 runs (399 to 401 atoms): 4,715 to 5,118 s each on 4 vCPUs (AMD EPYC).", "a learned potential's quench of 6 small cells in LAMMPS (78 atoms): 187 s on 4 vCPUs (AMD EPYC).", "r²SCAN-D3 relaxation, 6 runs (78 to 81 atoms): 184 to 963 s each on 16 vCPUs (Intel Xeon).", "r²SCAN-D3 single point, 6 runs (78 to 81 atoms): 12 to 25 s each on 16 vCPUs (AMD EPYC, Intel Xeon).", "HSE06 single point, 6 runs (78 to 81 atoms): 45 to 85 s each on 16 vCPUs (Intel Xeon)."]}